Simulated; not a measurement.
{"property": "local vibrational modes of a defect", "host": "monoclinic HfO₂", "formula": "HfO2", "defect": "Si on a site of Hf paired with Sn on a site of Hf", "symbol": "Si_Hf–Sn_Hf", "charge": "-2", "space_group_of_the_host": "P2_1/c", "series": ["Local modes of Si on a site of Hf paired with another defect, in monoclinic HfO₂", "Local modes of Si_Hf–Sn_Hf in monoclinic HfO₂, by charge", "Local modes of Si_Hf–Sn_Hf(-2) across hosts"], "method": "Every value is calculated by DFT, and not measured, in the plane-wave PAW program VASP 6.6.1, and is in the meta-GGA r²SCAN unless it's under another method's name. The cell has 96 sites, on the lattice of r²SCAN in our DFT code, with one mean-value k-point, a cutoff of 500 eV and the PAW files Hf_sv_GW, O_GW_new, Si and Sn_d. Its charge has a uniform background, and its forces no correction for that. Each run began with a rough one in PBEsol, from neutral atoms, whose mismatch in charge can set off a BRMIX warning there. The form and spin that it starts from were the lowest at this charge in HSE06, in a search of many sites, shapes and spins in our DFT code, on an earlier build, in which this charge is stable for some Fermi levels. That leaves out states whose carrier spreads into the host's bands. Such a search misses a lower form in about 4% of cases. r²SCAN relaxed that start, and moved the light atom (Si#1) by ±0.02 Å along three axes. The other force constants began as the perfect supercell's in r²SCAN, with guessed springs for new bonds. Those that a local mode needs were then calculated, by further moves along it, until at least 95% of it lay along calculated moves. That analysis is by our own code. To compare methods, the screened hybrid HSE06 and the GGAs PBEsol and RPBE were each set to relax the defect in that cell, and to move it there along the highest of those modes, up to three (only the highest of a degenerate set), allowing for a small change in their shape. All keep that one lattice. Each method's own would change its values. There is no dispersion term, spin–orbit coupling, temperature or zero-point expansion of the lattice.", "lab_check": "For modes of heavier atoms, r²SCAN passed a check against 45 measured lines in semiconductors, with none in an oxide. It found no mode for one. Its harmonic values of the rest were 2.0% off on average and 9% at worst, and its changes between defects in one host were 8% off, with the right sign in 269 of the 270 that were over 3%. HSE06 was about 2% off, and PBEsol and RPBE 3 to 4% too low. Over both H and heavier atoms, 45 isotope shifts were 4.6% off. Most of the measured lines were read in abstracts, reviews and tables, and no mode in a gap of the host's bands was among them.", "known_error": "In 95 defects in oxides, nitrides and other crystals with wide gaps, a cell of about twice this size changed local modes by 0.5% on average and 2.6% at most, but for one that relaxed otherwise. A 2×2×2 k-mesh changed those of about 120 defects by 0.2% on average and 3% at most. Harder PAW files at 950 eV changed 115 defects' modes by 0.5% on average and 7% at most. Moving every atom changed three defects' by at most 0.2%. A mode near a band's edge can count as local in one cell and not in another, and one can be missed if it's weakly localised, above all in a gap, or if it lies mostly on a displaced neighbour. Under 1,000 cm⁻¹ HSE06's values, which come from its forces, are now and then rough. ", "definitions": "A local mode here lies outside the perfect crystal's phonon bands (over 1% above their top, or in a gap and 2.5% clear of them), and has at least 30% of its kinetic energy on the light atoms and their neighbours. The defect's other atoms may have modes of their own, which are given apart, and only where they were calculated and lie over 2% above the bands. The point group is that of the atoms within about 3 Å of the defect, to 0.05 Å. Modes that it makes degenerate are given as one, at their mean, since the cell's shape and its k-points can split them, and can lower the point group too. Wavenumbers are harmonic unless they're called anharmonic, and are for each element's commonest isotope. Whether a mode shows in infrared absorption or Raman scattering isn't calculated. A light atom's force constants and own wavenumbers are with every other atom held, along its three principal axes, and aren't lines of a spectrum. Its quartiles are those of the wavenumbers among which its kinetic energy along that axis is shared once all atoms move. Inside the host's bands these are rough, since they rest mostly on the perfect crystal's force constants, and are no sharp lines. A small v is a vacancy.", "notes": ["In the search r²SCAN preferred a somewhat different structure, so in r²SCAN this one may be metastable."], "structure_in_r²SCAN": {"shape": "One Si lies 0.57 Å from a 7-fold site of Hf, with 4 O at 1.63 to 1.71 Å. One Sn lies on a 7-fold site of Hf, with 7 O at 2.14 to 2.56 Å. Those two atoms are 3.01 Å apart.", "point_group": "C1", "atoms_Å": {"Si#1": "0.000 0.000 0.000", "O#2": "1.238 -1.005 0.350", "O#3": "-0.299 0.658 1.484", "O#4": "0.728 1.337 -0.677", "O#5": "-0.998 -1.021 -0.939", "Sn#6": "1.700 -0.274 2.463"}, "largest_force_left_eV/Å": 0.009}, "electrons_in_r²SCAN": {"net_spin_μB": 0, "least_gap_within_one_spin_at_the_k_point_eV": 2.44, "energies_of_other_net_spins_above_it_unrelaxed_eV": {"2 μB": 2.7}}, "top_of_the_host's_phonon_bands_in_r²SCAN": "820 cm⁻¹, from the force constants of a perfect cell of 144 sites. Those lack the long-range field of the longest longitudinal optical waves, which may lie higher, or in a gap. Without that field a gap among the optical bands can also close, and a mode in it then isn't listed.", "local_modes": [{"r²SCAN_wavenumber_cm⁻¹": 947, "degeneracy": 1, "lies": "15% above the host's phonon bands", "motion": "It mainly stretches O#2–Si#1.", "shares_of_its_kinetic_energy": {"O#2": 0.72, "Si#1": 0.16, "O#3": 0.06}, "moves_for_a_longest_of_1": {"Si#1": "-0.27 0.19 -0.13", "O#2": "0.73 -0.68 0.07", "O#3": "-0.10 0.14 0.23", "O#4": "0.04 0.11 -0.08", "O#5": "-0.04 -0.03 -0.04"}, "changes_of_bonds_with_those_moves": {"Si#1–O#2": 1.33, "Si#1–O#3": 0.27}, "isotopes_in_r²SCAN": [{"change": "³⁰Si in place of ²⁸Si at Si#1", "wavenumber_cm⁻¹": 942, "shift_cm⁻¹": -4.7}, {"change": "¹⁸O in place of ¹⁶O at O#2", "wavenumber_cm⁻¹": 910, "shift_cm⁻¹": -37.1}], "by_method_cm⁻¹": {"r²SCAN": 947, "HSE06": 950, "PBEsol": 919, "RPBE": 920}, "methods'_range_as_%_of_their_mean": 3.4}, {"r²SCAN_wavenumber_cm⁻¹": 884, "degeneracy": 1, "lies": "8% above the host's phonon bands", "shares_of_its_kinetic_energy": {"O#3": 0.38, "Si#1": 0.26, "O#4": 0.23}, "moves_for_a_longest_of_1": {"Si#1": "0.03 -0.57 -0.27", "O#2": "-0.15 0.15 -0.02", "O#3": "-0.38 0.45 0.81", "O#4": "0.30 0.58 -0.42", "O#5": "0.07 0.11 0.09"}, "changes_of_bonds_with_those_moves": {"Si#1–O#2": -0.53, "Si#1–O#3": 1.45, "Si#1–O#4": 1.09, "Si#1–O#5": -0.62}, "isotopes_in_r²SCAN": [{"change": "³⁰Si in place of ²⁸Si at Si#1", "wavenumber_cm⁻¹": 877, "shift_cm⁻¹": -7.7}], "by_method_cm⁻¹": {"r²SCAN": 884, "HSE06": 891, "PBEsol": 854, "RPBE": 861}, "methods'_range_as_%_of_their_mean": 4.3}, {"r²SCAN_wavenumber_cm⁻¹": 838, "degeneracy": 1, "lies": "2% above the host's phonon bands, but so near them that the longest longitudinal optical waves, which the cell lacks, may reach it", "shares_of_its_kinetic_energy": {"O#4": 0.36, "Si#1": 0.25, "O#3": 0.16}, "moves_for_a_longest_of_1": {"Si#1": "-0.28 -0.19 0.53", "O#2": "0.09 -0.10 0.00", "O#3": "0.27 -0.32 -0.52", "O#4": "0.38 0.75 -0.54", "O#5": "0.00 0.01 -0.08"}, "changes_of_bonds_with_those_moves": {"Si#1–O#2": 0.11, "Si#1–O#3": -1.09, "Si#1–O#4": 1.48}, "isotopes_in_r²SCAN": [{"change": "³⁰Si in place of ²⁸Si at Si#1", "wavenumber_cm⁻¹": 831, "shift_cm⁻¹": -6.7}, {"change": "¹⁸O in place of ¹⁶O at O#4", "no_value": "It then mixes with other modes, or no longer counts as local."}], "by_method_cm⁻¹": {"r²SCAN": 838, "HSE06": 845, "PBEsol": 811, "RPBE": 820}, "methods'_range_as_%_of_their_mean": 4.1}], "light_atoms_in_r²SCAN": [{"atom": "Si#1", "neighbours_Å": {"O#2": 1.633, "O#3": 1.651, "O#4": 1.666, "O#5": 1.709}, "principal_axes": [{"axis": "-0.06 0.85 0.52", "force_constant_eV/Å²": 39.7, "own_wavenumber_cm⁻¹": 621, "quartiles_cm⁻¹": [400, 520, 880]}, {"axis": "-0.52 0.41 -0.75", "force_constant_eV/Å²": 36.6, "own_wavenumber_cm⁻¹": 596, "quartiles_cm⁻¹": [360, 550, 750]}, {"axis": "0.85 0.31 -0.42", "force_constant_eV/Å²": 31.8, "own_wavenumber_cm⁻¹": 556, "quartiles_cm⁻¹": [320, 470, 720]}]}], "bonds_by_method_Å": {"mean from Si#1 to O#2, O#3 and O#4": {"r²SCAN": 1.65, "HSE06": 1.648, "PBEsol": 1.663, "RPBE": 1.664}}, "host_crystal": {"primitive_cell_Å": ["5.1136 0.0000 -0.0068", "0.0000 5.1816 0.0000", "-0.8647 0.0000 5.2237"], "supercell_matrices": {"96 sites": [[0, 0, -2], [2, 0, 1], [-1, -2, 0]]}}, "run_times": ["r²SCAN relaxation, force constants and local modes, in VASP, in the small cell (96 atoms): 5,339 s on 16 vCPUs (AMD EPYC).", "HSE06 relaxation and displacements, in VASP, in the small cell (96 atoms): 6,409 s on 32 vCPUs (AMD EPYC).", "PBEsol relaxation and displacements, in VASP, in the small cell (96 atoms): 1,572 s on 16 vCPUs (AMD EPYC).", "RPBE relaxation and displacements, in VASP, in the small cell (96 atoms): 1,513 s on 16 vCPUs (AMD EPYC).", "r²SCAN single point at another spin, in VASP, in the small cell (96 atoms): 225 s on 32 vCPUs (AMD EPYC)."]}